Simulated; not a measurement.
{"formula": "Ba5Ru2O10", "space_group": "C222_1", "property": "orbital make-up of the electronic states", "method": {"name": "r²SCAN, with Löwdin's projections of the states", "program": "our DFT code", "known_error": "In our tests on 61 crystals, our DFT code and VASP agreed within 0.05 eV on a centre and 1 point on a share nine times in ten, but another choice of orbitals often changes a share by 10 to 60% of itself, and typically moves a centre by 0.1 eV, or by 0.3 for an early metal's d and 0.7 for a metal's p."}, "notes": ["Our DFT code projects the states on free atoms' orbitals, made orthogonal by Löwdin's method, and our own script averages over energy, so counts and shares are approximate.", "A shell's centre is the mean energy of the middle 80% of its filled states, over all its element's atoms, and its marks are the means around their 10% and 90% points. Its count includes its share of the bonds, so a formally empty shell has one too.", "What a shell has below the lowest energy that is counted, as in the 2s bands of N, O and F, is left out, so its count can be short.", "Energies are from the valence-band top, and states are counted down to −12 eV, or −17 for Ba 5p. A shell may have gaps between its marks, so its centre is a mean and needn't be a level. Weight in a distant band can pull a mark far out, and the centre too.", "The shares of the highest filled and the lowest empty state are means over any states that are degenerate with them. Those within 0.3 eV can differ, since a flatter band nearby can outweigh that state.", "The rest of the states lies in shells that aren't named, such as most elements' outer s, or in no orbital, as between the atoms. Most metals' empty p shells aren't projected on, so their neighbours' counts and shares take in part of that weight.", "The empty d shell of Ba is projected on for the shares, and not for the counts.", "The d shell of Ba is wide enough to take in part of the neighbours' states, so its weight in the filled states can be too high.", "These states are calculated without spin–orbit coupling, which would split Ba 5p.", "The remaining notes are on the crystal's structure and ground state.", "r²SCAN can choose the wrong magnetic order, or give one to a crystal that really has none."], "caution": "The crystal's structure or ground state is in some doubt; see the notes after the results.", "structure": {"cell": {"a": 5.976, "b": 10.368, "c": 17.887}, "sites": [["Ba", "4b", 0, 0.1651, 0.25], ["Ba", "8c", 0.0038, 0.4985, 0.1346], ["Ba", "8c", 0.0288, 0.1625, 0.4851], ["Ru", "8c", 0.0028, 0.168, 0.8262], ["O", "4a", 0.6194, 0, 0], ["O", "4b", 0, 0.6843, 0.25], ["O", "8c", 0.0171, 0.0131, 0.8817], ["O", "8c", 0.2216, 0.095, 0.748], ["O", "8c", 0.2242, 0.2465, 0.6156], ["O", "8c", 0.2386, 0.2429, 0.8817]], "relaxed_in": "r²SCAN", "starting_structure": "a guess, made by putting other elements into another crystal's structure, and relaxing or resizing it with learned potentials"}, "values": {"filled_shells": {"Ba 5p": {"electrons_per_atom": 5.9, "centre_eV": -11.32, "lower_mark_eV": -12.0, "upper_mark_eV": -10.1}, "Ru 4d": {"electrons_per_atom": 5.6, "centre_eV": -4.13, "lower_mark_eV": -5.8, "upper_mark_eV": -0.2}, "O 2p": {"electrons_per_atom": 5.1, "centre_eV": -2.45, "lower_mark_eV": -5.2, "upper_mark_eV": -0.6}}, "shares_within_0.3_eV_of_the_valence_band_top_percent": {"O 2p": 60, "Ru 4d": 33, "Ba 5d": 4, "the rest": 4}, "shares_within_0.3_eV_of_the_conduction_band_bottom_percent": {"Ru 4d": 60, "O 2p": 30, "Ba 5d": 6, "the rest": 3}, "shares_of_the_highest_filled_state_percent": {"O 2p": 61, "Ru 4d": 33, "Ba 5d": 3, "the rest": 3}, "shares_of_the_lowest_empty_state_percent": {"Ru 4d": 60, "O 2p": 26, "Ba 5d": 10, "the rest": 4}}, "ground_state": {"method": "r²SCAN", "program": "our DFT code", "energy_above_hull_meV_per_atom": 0, "magnetic_order": "antiferromagnetic"}, "notes_on_the_results": {"notes": ["The highest energy at which Ba 5p holds most of the states is −10.38 eV, and the next band begins 4.40 eV above that.", "The remaining notes are on the crystal's structure and ground state.", "The crystal's relaxation began in space group Cmc2_1 with 34 atoms in the primitive cell, and didn't keep that symmetry.", "Without a U, the gap in r²SCAN of a compound with moments on an open d shell can be several times too narrow.", "The ground state leaves out spin–orbit coupling, which is strong on Ru, and can change or remove the moments, and with them the order and any gap."]}, "run_times": {"this_property": ["Our DFT code, r²SCAN single point with density of states, 2 runs (68 atoms, 45 k-points, 240-point k-mesh for the density of states, spin-polarised): 41 min each on 16 vCPUs (AMD EPYC).", "Of these, the runs added for the analysis of the shells (methods run: r²SCAN) used 11 vCPU-hours.", "Of these, the runs added for the analysis of the band edges (methods run: r²SCAN) used 11 vCPU-hours.", "A calculation may also rest on runs that weren't added for it."]}}